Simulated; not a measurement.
{"formula": "Fr2KZnF6", "space_group": "Fm-3m", "property": "magnetic ground state among collinear orders", "method": {"name": "r²SCAN", "program": "dft", "known_error": "On oxides and halides that come out as metals without a U in our tests, it told rightly whether a magnet has a net moment or is an antiferromagnet in 25 of 44, and gave moments to 32 of 38 that have no magnetic order."}, "notes": ["The moments are spins alone, and a site's is that within a sphere whose radius is about 0.4 of its atom's shortest bond.", "The values with spin–orbit coupling rest on a further run, with no atom moved and the spins started along c. All the others leave it out.", "Nearly all the compounds of Fr from which the hull is built are copies of like elements' compounds, so a missing competing phase is likelier than usual.", "Without a U, r²SCAN can turn an insulating oxide or halide with moments into a metal.", "r²SCAN can give a metal moments that are too large, or that the real one lacks, and can choose the wrong order."], "caution": "Some of these results are doubtful; see the notes after them.", "values": {"magnetic_order": "ferromagnetic", "kind_of_order_is_decided_in_this_method": false, "net_moment_μB_per_formula_unit": 1.0, "magnetisation_T": 0.062, "site_moments_μB": {"Zn": 0.27, "F": 0.12}, "spin_polarisation_at_fermi_level_percent": -100, "whole_band_gap_of_the_insulating_spin_eV": 7.05, "with_spin_orbit": {"sizes_of_spin_moments_μB": {"Zn": 0.27}, "net_spin_moment_μB_per_formula_unit": 1.0}, "without_it_on_the_same_k_points": {"sizes_of_spin_moments_μB": {"Zn": 0.27}, "net_spin_moment_μB_per_formula_unit": 1.0}, "list_of_orders": [{"order": "parallel spins", "energy_meV_per_magnetic_atom": 0}, {"order": "spins opposed in 2/3 of the Zn–Zn pairs at 6.44 Å", "energy_meV_per_magnetic_atom": 1.8}, {"order": "spins opposed in 1/3 of the Zn–Zn pairs at 6.44 Å", "energy_meV_per_magnetic_atom": 7.4}, {"order": "spins opposed in half of the Zn–Zn pairs at 6.44 Å", "energy_meV_per_magnetic_atom": 24}]}, "structure": {"cell": {"a": 9.11}, "sites": [["Fr", "8c", 0.25, 0.25, 0.25], ["K", "4a", 0, 0, 0], ["Zn", "4b", 0.5, 0.5, 0.5], ["F", "24e", 0.2855, 0, 0]], "relaxed_in": "r²SCAN", "starting_structure": "a guess, made by putting other elements into another crystal's structure, with its cell estimated from like compounds, by learned potentials and a fit to DFT's volumes"}, "ground_state": {"method": "r²SCAN", "program": "dft", "energy_above_hull_meV_per_atom": 0}, "notes_on_the_results": {"notes": ["By their coarse meshes of k-points, the list's energies can be several meV off.", "The polarisation is averaged over about 0.1 eV, and is negative since it favours the minority spin.", "The magnetic order is undecided, since the lowest states are too close to rank with confidence. One of them has opposed spins and no net moment, and the values are for another.", "This is the lowest state found from nine collinear starts. The list's distances and energies, per Zn, are from rougher runs with fewer k-points, on the structure relaxed from parallel spins. With the full k-points, and relaxed only where that promised a gain, the best other state lies 1.6 meV per Zn higher. The list leaves out the state without moments, which lies at +158.", "The Zn ions lie on a symmetry axis and, by a rough count from the net moment, may have their d level partly filled. Uniform strains that split it led to no clearly lower state, but no run started from a Jahn–Teller distortion that alternates from ion to ion. So r²SCAN could have missed a gap that needs such a distortion, or an order of the orbitals or charges.", "It is a half-metal, with its gap in the majority spin."]}}